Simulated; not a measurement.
{"series": "Sb clusters on Ti(0001)", "what_changes": "the number of atoms", "about": "These values are gathered from the members' own records, and the series may have further members that aren't given here. A pair of members is compared in the methods that have both. The methods disagree on it if two put it in opposite orders, each by more than any stated margin, and it's otherwise too close to tell if one is within that margin. Signs are counted likewise. A percentage is null where the mean size is within the margin. Agreement between methods doesn't show that they're right.", "quantities": [{"quantity": "heaped less flat, for the whole cluster (positive if flat is lower), in eV", "methods_and_checks": ["Slab DFT in our DFT code, on the lowest flat and heaped clusters that a search with learned potentials and DFT found. Each semilocal method relaxed those, and any hybrid's or VASP's values are single points. A positive binding is a gain. One that breaks or much stretches a bond of the slab counts as reacted, and is used only where no other was found, or where most clusters react. A cluster is heaped if an atom sits on top of others, or stands over 1.2 Å above one and clearly further from the slab, so an upright one counts. Any other is called flat, and can be tilted, puckered or even three-dimensional. Either may be a saddle. This method missed our own marks against measurements. In r²SCAN+rVV10, dimers' binding on metals had a median error of 47% (0.09 eV; always guessing the measured median gives 34%), too strong in 6 of 14, with the right sign in 10 of 11 changes over 0.1 eV. Lone atoms' binding, nearly all on metals, had a median error of 26% (0.53 eV; always guessing the measured median gives 15%), too strong in 21 of 26, with the right sign in 48 of 62 changes over 0.1 eV. Whether the flat cluster of six is the lower gave the observed wetting in 50 of 59 pairs, and wrongly said 'wets' in 9 and 'does not wet' in 0, while guessing that metals alone are wetted gets 50. No nitride, silica or passivated face was among these. The search can miss a form's lowest cluster, and the slab, its mesh or a sheet's cell can be too small. A search of twice the effort from another seed, on 25 random pairs whose surface mostly stays intact, ended over 0.1 eV lower for 8 of 129 structures and as much higher for 1 (by at most 1.2 eV, or 11% of that one's binding against free atoms). It found 6 forms that the first hadn't, and missed 3. With a denser mesh (and a metal one layer thicker) or a wider sheet, the binding per atom of 12 clusters of four against free atoms moved by at most 0.09 eV (2%). Heaped less flat moved by at most 0.11 eV (10% of its mean size), but for one case whose new search missed the lowest heap, by 2.0 eV."], "members": [{"member": "2 atoms", "note": "Its own record lists doubts.", "PBEsol": 3.71, "RPBE": 3.23}, {"member": "4 atoms", "note": "Its own record lists doubts.", "PBEsol": 4.69, "RPBE": 4.09}, {"member": "6 atoms", "note": "Its own record lists doubts.", "PBEsol": 4.53}], "agreement": {"margin": 0.05, "RPBE against PBEsol": {"on_each_member's_sign": {"agree": 2, "disagree": 0}, "on_each_pair's_order": {"agree": 1, "disagree": 0}, "mean_difference": -0.54, "mean_absolute_difference_as_percent_of_the_mean_size": 12.9, "mean_absolute_difference_in_changes_between_members_as_percent_of_their_mean_size": 12.2}}}, {"quantity": "binding of the last atom, against a lone adatom, in eV", "methods_and_checks": ["Slab DFT in our DFT code, on the lowest flat and heaped clusters that a search with learned potentials and DFT found. Each semilocal method relaxed those, and any hybrid's or VASP's values are single points. A positive binding is a gain. One that breaks or much stretches a bond of the slab counts as reacted, and is used only where no other was found, or where most clusters react. A cluster is heaped if an atom sits on top of others, or stands over 1.2 Å above one and clearly further from the slab, so an upright one counts. Any other is called flat, and can be tilted, puckered or even three-dimensional. Either may be a saddle. This method missed our own marks against measurements. In r²SCAN+rVV10, dimers' binding on metals had a median error of 47% (0.09 eV; always guessing the measured median gives 34%), too strong in 6 of 14, with the right sign in 10 of 11 changes over 0.1 eV. Lone atoms' binding, nearly all on metals, had a median error of 26% (0.53 eV; always guessing the measured median gives 15%), too strong in 21 of 26, with the right sign in 48 of 62 changes over 0.1 eV. Whether the flat cluster of six is the lower gave the observed wetting in 50 of 59 pairs, and wrongly said 'wets' in 9 and 'does not wet' in 0, while guessing that metals alone are wetted gets 50. No nitride, silica or passivated face was among these. The search can miss a form's lowest cluster, and the slab, its mesh or a sheet's cell can be too small. A search of twice the effort from another seed, on 25 random pairs whose surface mostly stays intact, ended over 0.1 eV lower for 8 of 129 structures and as much higher for 1 (by at most 1.2 eV, or 11% of that one's binding against free atoms). It found 6 forms that the first hadn't, and missed 3. With a denser mesh (and a metal one layer thicker) or a wider sheet, the binding per atom of 12 clusters of four against free atoms moved by at most 0.09 eV (2%). Heaped less flat moved by at most 0.11 eV (10% of its mean size), but for one case whose new search missed the lowest heap, by 2.0 eV."], "members": [{"member": "2 atoms", "note": "Its own record lists doubts.", "PBEsol": -0.02, "r²SCAN+rVV10": -0.16, "RPBE": -0.07}, {"member": "3 atoms", "note": "Its own record lists doubts.", "PBEsol": 0.01, "RPBE": -0.11}, {"member": "4 atoms", "note": "Its own record lists doubts.", "PBEsol": -0.13, "RPBE": -0.2}, {"member": "5 atoms", "note": "Its own record lists doubts.", "PBEsol": -0.03}, {"member": "6 atoms", "note": "Its own record lists doubts.", "PBEsol": -0.12}], "agreement": {"margin": 0.05, "all methods": {"on_each_member's_sign": {"agree": 1, "disagree": 0, "too_close_to_tell": 2}, "on_each_pair's_order": {"agree": 2, "disagree": 0, "too_close_to_tell": 1}}, "RPBE against PBEsol": {"on_each_member's_sign": {"agree": 1, "disagree": 0, "too_close_to_tell": 2}, "on_each_pair's_order": {"agree": 2, "disagree": 0, "too_close_to_tell": 1}, "mean_difference": -0.08, "mean_absolute_difference_as_percent_of_the_mean_size": 150.0, "mean_absolute_difference_in_changes_between_members_as_percent_of_their_mean_size": 50.0}}}]}